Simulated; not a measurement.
{"material": "R-3m Sb₂Te₃(0001) on P4/nmm BiOCl(001)", "family": "junctions of semiconductors and insulators", "design": {"substrate": "BiOCl", "film": "Sb2Te3", "fit": 1}, "method": "One abrupt interface between two stoichiometric slabs in vacuum, at 0 K, with the film strained to the substrate. Indices are on the axes of each space group's standard setting. Each crystal was relaxed beforehand in r²SCAN+rVV10 in VASP. The learned potential PET-MAD ranked its faces and endings, and with D3 chose the arrangement, and but for magnetic metals and some other magnets set the film's thinning and inner displacements and each slab's far face, which DFT holds as they are. r²SCAN+rVV10 in our DFT code (PAW, 480 eV, dipole correction) relaxed up to 6 Å on each side of the interface, and the same atoms of each slab alone, for up to three pairs of endings. The values are those of the pair with the highest work of separation less the cost of its two cuts, which is the potential's less what the bare slabs gain in DFT. Band edges are those of the unstrained bulk crystals in HSE06, plus any spin–orbit shift, lined up by the atoms' potentials in each slab's middle, and followed to the interface along any field there. The spin–orbit shifts of BiOCl and Sb₂Te₃ are HSE06's own, on that build. They're how far the whole zone's edges move, against the mean potential, when the coupling is turned on.", "check_against_measurements": {"summary": "The valence offsets were compared with published measurements on 103 pairs, whatever face was measured, and the conduction offsets on 40, many of them derived from measured gaps. They were 0.91 and 0.93 eV off (root mean square). Half of the valence offsets were within 0.38 eV, but 19 missed by over 1 eV, and the worst by 3.9 eV. Sorted afterwards, those with a face that is said to be made neutral by a partly filled plane, or with a warning of a field, did no better than predicting no change, and those with a gap of over 6 eV were about 1.2 eV off. The work and the dipole are unchecked. About a fifth of the library was added after this comparison: most of its magnets, ordered alloys and semimetals, every crystal of over 24 atoms, and those with Pr, Nd or a noble gas.", "properties": {"valence offset": {"bar": "missed, with a mean error in a change of 0.92 eV, against a bar of 0.35 and 1.76 for predicting no change", "least_change_taken_as_resolved": "0.95 eV"}, "conduction offset": {"bar": "missed, with a mean error in a change of 0.70 eV, against a bar of 0.35 and 1.42 for predicting no change", "least_change_taken_as_resolved": "0.95 eV"}}}, "known_limit": "Our DFT code often warns that a k-mesh, which is shifted off Γ, lacks the crystal's symmetry. For 107 bulk crystals with that warning, the HSE06 gaps were within 0.1 eV of VASP's. Its effect on the slabs is untested.", "warnings": ["Nothing tests how far the two crystals would react in time, or whether this interface could be grown. Other faces, endings or oxygen contents can give very different values."], "caution": "Some of these results are doubtful; see the notes after them.", "substrate": {"formula": "BiOCl", "space_group": "P4/nmm", "lattice_lengths_A": [3.893, 3.893, 7.352], "face": "(001)", "cells_in_the_ending": 1, "outer_planes_before_relaxing": "Cl, Bi at 1.3 Å, O₂ at 2.6 Å", "on_the_relaxed_bare_face": "each element's outermost atom lies at a depth of 0.0 Å for Cl, 1.4 Å for Bi and 2.6 Å for O", "hse06_gap_eV": 3.24, "r2scan_rvv10_gap_without_spin_orbit_coupling_eV": 3.0, "spin_orbit_coupling_included": true, "bare_ionisation_energy_eV": 8.22, "bare_electron_affinity_eV": 4.98}, "film": {"formula": "Sb2Te3", "space_group": "R-3m", "lattice_lengths_A": [4.282, 4.282, 31.137], "face": "(0001)", "cells_in_the_ending": 1, "outer_planes_before_relaxing": "Te, Sb at 1.7 Å", "on_the_relaxed_bare_face": "each element's outermost atom lies at a depth of 0.0 Å for Te and 1.6 Å for Sb", "note": "The lattice lengths are the unstrained crystal's, and the bare levels the strained film's.", "hse06_gap_eV": null, "r2scan_rvv10_gap_without_spin_orbit_coupling_eV": 0.32, "spin_orbit_coupling_included": true, "bare_ionisation_energy_eV": null, "bare_electron_affinity_eV": null}, "fit": "7 cells of Sb₂Te₃(0001) on 8 of BiOCl(001), with [10-10] along [100], in 121.2 Å² and 249 atoms; the film is strained by +5.0% and +3.9% in the plane and −6.3% along its normal", "values": {"valence_offset_eV": null, "conduction_offset_eV": null, "work_of_separation_J_per_m2": 0.25, "shortest_distance_across_A": 3.62, "interface_dipole_eV": -0.06, "alignment": null}, "standard_errors": {}, "definitions": {"valence_offset_eV": "The film's valence edge less the substrate's.", "conduction_offset_eV": "The film's conduction edge less the substrate's.", "work_of_separation_J_per_m2": "The energy to part the interface into two relaxed slabs, with the film still strained.", "shortest_distance_across_A": "The shortest distance between an atom of the substrate and one of the film.", "interface_dipole_eV": "How far joining raises the film's levels against the substrate's, from where a common vacuum level puts them."}, "search": ["the learned potential PET-MAD, with D3's dispersion, relaxed 32 placings, and has a work of separation of 0.27 J/m² for this one", "BiOCl ends, before relaxing and in one cell of its face, in Cl, Bi at 1.3 Å, O₂ at 2.6 Å", "Sb₂Te₃ ends, before relaxing and in one cell of its face, in Te, Sb at 1.7 Å"], "other_endings": [], "bonding": "shortest distance across 3.62 Å (Te–Cl, the film's atom first); contacts within 1.17 times their covalent radii and 0.7 Å of both atoms' shortest: none", "structure": {"cell_A": [[-7.786, 0.0, 0.0], [-3.893, -15.572, 0.0], [0.0, 0.0, 64.0]], "symbols": "Cl Bi O O Bi Cl Cl Bi O O Bi Cl Cl Bi O O Bi Cl Cl Bi O O Bi Cl Cl Bi O O Bi Cl Cl Bi O O Bi Cl Cl Bi O O Bi Cl Cl Bi O O Bi Cl Cl Bi O O Bi Cl Cl Bi O O Bi Cl Cl Bi O O Bi Cl Cl Bi O O Bi Cl Cl Bi O O Bi Cl Cl Bi O O Bi Cl Cl Bi O O Bi Cl Cl Bi O O Bi Cl Cl Bi O O Bi Cl Cl Bi O O Bi Cl Cl Bi O O Bi Cl Cl Bi O O Bi Cl Cl Bi O O Bi Cl Cl Bi O O Bi Cl Cl Bi O O Bi Cl Cl Bi O O Bi Cl Te Sb Te Sb Te Te Sb Te Sb Te Te Sb Te Sb Te Te Sb Te Sb Te Te Sb Te Sb Te Te Sb Te Sb Te Te Sb Te Sb Te Te Sb Te Sb Te Te Sb Te Sb Te Te Sb Te Sb Te Te Sb Te Sb Te Te Sb Te Sb Te Te Sb Te Sb Te Te Sb Te Sb Te Te Sb Te Sb Te Te Sb Te Sb Te Te Sb Te Sb Te Te Sb Te Sb Te Te Sb Te Sb Te Te Sb Te Sb Te Te Sb Te Sb Te", "substrate_atoms": 144, "positions_from_the_learned_potential_A": [[-5.84, -11.67, 7.34], [-7.79, -9.73, 8.72], [-7.79, -11.67, 9.97], [-5.84, -9.73, 9.97], [-5.84, -11.67, 11.22], [-7.79, -9.73, 12.56], [-5.84, -11.68, 14.74], [-7.79, -9.73, 16.07], [-7.79, -11.68, 17.32], [-5.84, -9.73, 17.32], [-5.84, -11.68, 18.58], [-7.79, -9.73, 19.91], [-5.84, -11.68, 22.09], [-7.79, -9.73, 23.39], [-7.79, -11.68, 24.66], [-5.84, -9.73, 24.65], [-5.84, -11.68, 25.9], [-7.74, -9.74, 27.28], [-5.84, -7.78, 7.34], [-7.79, -5.84, 8.72], [-7.79, -7.78, 9.97], [-5.84, -5.84, 9.97], [-5.84, -7.78, 11.22], [-7.79, -5.84, 12.56], [-5.84, -7.79, 14.74], [-7.79, -5.84, 16.07], [-7.79, -7.79, 17.32], [-5.84, -5.84, 17.32], [-5.84, -7.79, 18.58], [-7.79, -5.84, 19.91], [-5.84, -7.79, 22.09], [-7.79, -5.84, 23.39], [-7.79, -7.78, 24.66], [-5.84, -5.84, 24.66], [-5.84, -7.78, 25.9], [-7.76, -5.84, 27.28], [-5.84, -3.89, 7.34], [-7.79, -1.95, 8.72], [-7.79, -3.89, 9.97], [-5.84, -1.94, 9.97], [-5.84, -3.89, 11.22], [-7.79, -1.95, 12.56], [-5.84, -3.89, 14.74], [-7.79, -1.95, 16.07], [-7.79, -3.89, 17.32], [-5.84, -1.95, 17.32], [-5.84, -3.89, 18.58], [-7.79, -1.95, 19.91], [-5.84, -3.89, 22.09], [-7.79, -1.95, 23.39], [-7.79, -3.89, 24.66], [-5.84, -1.94, 24.66], [-5.84, -3.89, 25.89], [-7.8, -1.94, 27.28], [-9.73, -11.67, 7.34], [-3.9, -9.73, 8.72], [-3.89, -11.67, 9.97], [-9.73, -9.73, 9.97], [-9.73, -11.67, 11.22], [-3.89, -9.73, 12.56], [-9.73, -11.68, 14.74], [-3.89, -9.73, 16.07], [-3.89, -11.68, 17.32], [-9.73, -9.73, 17.32], [-9.73, -11.68, 18.58], [-3.89, -9.73, 19.91], [-9.73, -11.68, 22.09], [-3.9, -9.73, 23.39], [-3.89, -11.68, 24.66], [-9.73, -9.73, 24.67], [-9.73, -11.68, 25.88], [-3.93, -9.74, 27.27], [-1.95, -7.78, 7.34], [-3.9, -5.84, 8.72], [-3.89, -7.78, 9.97], [-1.95, -5.84, 9.97], [-1.95, -7.78, 11.22], [-3.89, -5.84, 12.56], [-1.95, -7.79, 14.74], [-3.89, -5.84, 16.07], [-3.89, -7.79, 17.32], [-1.95, -5.84, 17.32], [-1.95, -7.79, 18.58], [-3.89, -5.84, 19.91], [-1.95, -7.79, 22.09], [-3.9, -5.84, 23.39], [-3.89, -7.78, 24.66], [-1.95, -5.84, 24.66], [-1.95, -7.78, 25.88], [-3.91, -5.85, 27.28], [-1.95, -3.89, 7.34], [-3.9, -1.95, 8.72], [-3.89, -3.89, 9.97], [-1.95, -1.94, 9.97], [-1.95, -3.89, 11.22], [-3.89, -1.95, 12.56], [-1.95, -3.89, 14.74], [-3.89, -1.95, 16.07], [-3.89, -3.89, 17.32], [-1.95, -1.95, 17.32], [-1.95, -3.89, 18.58], [-3.89, -1.95, 19.91], [-1.95, -3.89, 22.09], [-3.9, -1.95, 23.39], [-3.89, -3.89, 24.66], [-1.95, -1.95, 24.65], [-1.95, -3.89, 25.9], [-3.87, -1.95, 27.29], [-5.84, -15.57, 7.34], [-7.79, -13.63, 8.72], [-7.79, -15.57, 9.97], [-5.84, -13.62, 9.97], [-5.84, -15.57, 11.22], [-7.79, -13.63, 12.56], [-1.95, 0.0, 14.74], [-7.79, -13.63, 16.07], [-3.89, 0.0, 17.32], [-5.84, -13.63, 17.32], [-1.95, 0.0, 18.58], [-7.79, -13.63, 19.91], [-1.95, 0.0, 22.09], [-7.79, -13.62, 23.39], [-7.79, -15.57, 24.66], [-5.84, -13.63, 24.65], [-5.84, -15.57, 25.9], [-7.74, -13.63, 27.28], [-9.73, -15.57, 7.34], [-3.9, -13.63, 8.72], [-3.89, -15.57, 9.97], [-9.73, -13.62, 9.97], [-9.73, -15.57, 11.22], [-3.89, -13.63, 12.56], [-5.84, 0.0, 14.74], [-3.89, -13.63, 16.07], [0.0, 0.0, 17.32], [-9.73, -13.63, 17.32], [-5.84, 0.0, 18.58], [-3.89, -13.63, 19.91], [-5.84, 0.0, 22.09], [-3.9, -13.62, 23.39], [-11.67, -15.57, 24.66], [-9.73, -13.62, 24.66], [-9.73, -15.57, 25.88], [-3.94, -13.62, 27.28], [-7.07, -4.98, 56.66], [-8.38, -7.2, 55.05], [-1.9, -4.98, 53.15], [-3.22, -7.2, 51.27], [-8.41, -7.2, 49.66], [-1.91, -4.98, 46.91], [-7.11, -4.97, 45.3], [-8.41, -7.2, 43.42], [-1.92, -4.98, 41.54], [-3.22, -7.2, 39.93], [-8.4, -7.2, 37.19], [-1.92, -4.97, 35.58], [-7.13, -4.97, 33.71], [-8.41, -7.21, 31.8], [-1.96, -4.91, 30.21], [-3.18, -7.2, 56.66], [-4.49, -9.42, 55.05], [-5.8, -7.2, 53.15], [-7.12, -9.42, 51.27], [-4.52, -9.43, 49.66], [-5.8, -7.2, 46.91], [-3.22, -7.2, 45.3], [-4.51, -9.43, 43.42], [-5.82, -7.2, 41.54], [-7.11, -9.43, 39.93], [-4.51, -9.43, 37.19], [-5.81, -7.2, 35.58], [-3.21, -7.21, 33.72], [-4.52, -9.42, 31.78], [-5.84, -7.25, 30.19], [-3.18, -11.65, 56.66], [-4.49, -13.87, 55.05], [-5.8, -11.65, 53.15], [-7.12, -13.87, 51.27], [-4.52, -13.88, 49.66], [-5.8, -11.65, 46.91], [-3.22, -11.65, 45.3], [-4.51, -13.88, 43.42], [-5.82, -11.65, 41.54], [-7.11, -13.88, 39.93], [-4.51, -13.87, 37.19], [-5.81, -11.65, 35.58], [-3.2, -11.65, 33.72], [-4.52, -13.88, 31.78], [-5.83, -11.65, 30.19], [-7.07, -9.43, 56.66], [-8.38, -11.65, 55.05], [-9.69, -9.43, 53.15], [-3.22, -11.65, 51.27], [-8.41, -11.65, 49.66], [-9.7, -9.43, 46.91], [-7.11, -9.42, 45.3], [-8.41, -11.65, 43.42], [-9.71, -9.42, 41.54], [-3.22, -11.65, 39.93], [-8.4, -11.65, 37.19], [-9.7, -9.42, 35.58], [-7.16, -9.42, 33.7], [-8.41, -11.65, 31.81], [-9.75, -9.4, 30.22], [-7.07, -0.53, 56.66], [-8.38, -2.75, 55.05], [-1.9, -0.53, 53.15], [-3.22, -2.75, 51.27], [-8.41, -2.75, 49.66], [-1.91, -0.53, 46.91], [-7.11, -0.53, 45.3], [-8.41, -2.75, 43.42], [-1.92, -0.53, 41.54], [-3.22, -2.75, 39.93], [-8.4, -2.75, 37.19], [-1.92, -0.53, 35.58], [-7.11, -0.52, 33.72], [-8.41, -2.76, 31.79], [-1.94, -0.48, 30.19], [-7.07, -13.88, 56.66], [-4.49, -0.52, 55.05], [-9.69, -13.88, 53.15], [-7.12, -0.53, 51.27], [-4.52, -0.53, 49.66], [-9.7, -13.87, 46.91], [-7.11, -13.87, 45.3], [-4.51, -0.53, 43.42], [-9.71, -13.87, 41.54], [-7.11, -0.53, 39.93], [-4.51, -0.53, 37.19], [-9.7, -13.87, 35.58], [-7.16, -13.88, 33.7], [-4.51, -0.52, 31.8], [-9.75, -13.9, 30.22], [-3.18, -2.75, 56.66], [-4.49, -4.97, 55.05], [-5.8, -2.75, 53.15], [-7.12, -4.98, 51.27], [-4.52, -4.98, 49.66], [-5.8, -2.75, 46.91], [-3.22, -2.75, 45.3], [-4.51, -4.98, 43.42], [-5.82, -2.75, 41.54], [-7.11, -4.98, 39.93], [-4.51, -4.98, 37.19], [-5.81, -2.75, 35.58], [-3.25, -2.76, 33.71], [-4.52, -4.97, 31.79], [-5.86, -2.82, 30.21]], "relaxed_positions_A": [[-5.84, -11.67, 7.34], [-7.79, -9.73, 8.72], [-7.79, -11.67, 9.97], [-5.84, -9.73, 9.97], [-5.84, -11.67, 11.22], [-7.79, -9.73, 12.56], [-5.84, -11.68, 14.74], [-7.79, -9.73, 16.07], [-7.79, -11.68, 17.32], [-5.84, -9.73, 17.32], [-5.84, -11.68, 18.58], [-7.79, -9.73, 19.91], [-5.84, -11.68, 22.09], [-7.78, -9.73, 23.41], [-7.79, -11.68, 24.67], [-5.84, -9.73, 24.66], [-5.84, -11.68, 25.93], [-7.74, -9.73, 27.27], [-5.84, -7.78, 7.34], [-7.79, -5.84, 8.72], [-7.79, -7.78, 9.97], [-5.84, -5.84, 9.97], [-5.84, -7.78, 11.22], [-7.79, -5.84, 12.56], [-5.84, -7.79, 14.74], [-7.79, -5.84, 16.07], [-7.79, -7.79, 17.32], [-5.84, -5.84, 17.32], [-5.84, -7.79, 18.58], [-7.79, -5.84, 19.91], [-5.84, -7.79, 22.09], [-7.78, -5.84, 23.41], [-7.79, -7.78, 24.67], [-5.84, -5.84, 24.66], [-5.84, -7.79, 25.92], [-7.77, -5.84, 27.27], [-5.84, -3.89, 7.34], [-7.79, -1.95, 8.72], [-7.79, -3.89, 9.97], [-5.84, -1.94, 9.97], [-5.84, -3.89, 11.22], [-7.79, -1.95, 12.56], [-5.84, -3.89, 14.74], [-7.79, -1.95, 16.07], [-7.79, -3.89, 17.32], [-5.84, -1.95, 17.32], [-5.84, -3.89, 18.58], [-7.79, -1.95, 19.91], [-5.84, -3.89, 22.09], [-7.79, -1.95, 23.41], [-7.79, -3.89, 24.67], [-5.84, -1.94, 24.67], [-5.84, -3.9, 25.92], [-7.81, -1.94, 27.26], [-9.73, -11.67, 7.34], [-3.9, -9.73, 8.72], [-3.89, -11.67, 9.97], [-9.73, -9.73, 9.97], [-9.73, -11.67, 11.22], [-3.89, -9.73, 12.56], [-9.73, -11.68, 14.74], [-3.89, -9.73, 16.07], [-3.89, -11.68, 17.32], [-9.73, -9.73, 17.32], [-9.73, -11.68, 18.58], [-3.89, -9.73, 19.91], [-9.73, -11.68, 22.09], [-3.9, -9.73, 23.41], [-3.88, -11.68, 24.67], [-9.73, -9.73, 24.67], [-9.73, -11.68, 25.9], [-3.94, -9.74, 27.26], [-1.95, -7.78, 7.34], [-3.9, -5.84, 8.72], [-3.89, -7.78, 9.97], [-1.95, -5.84, 9.97], [-1.95, -7.78, 11.22], [-3.89, -5.84, 12.56], [-1.95, -7.79, 14.74], [-3.89, -5.84, 16.07], [-3.89, -7.79, 17.32], [-1.95, -5.84, 17.32], [-1.95, -7.79, 18.58], [-3.89, -5.84, 19.91], [-1.95, -7.79, 22.09], [-3.89, -5.84, 23.41], [-3.89, -7.79, 24.67], [-1.95, -5.84, 24.67], [-1.95, -7.78, 25.91], [-3.91, -5.84, 27.26], [-1.95, -3.89, 7.34], [-3.9, -1.95, 8.72], [-3.89, -3.89, 9.97], [-1.95, -1.94, 9.97], [-1.95, -3.89, 11.22], [-3.89, -1.95, 12.56], [-1.95, -3.89, 14.74], [-3.89, -1.95, 16.07], [-3.89, -3.89, 17.32], [-1.95, -1.95, 17.32], [-1.95, -3.89, 18.58], [-3.89, -1.95, 19.91], [-1.95, -3.89, 22.09], [-3.89, -1.95, 23.41], [-3.89, -3.89, 24.67], [-1.95, -1.95, 24.66], [-1.95, -3.89, 25.92], [-3.87, -1.95, 27.27], [-5.84, -15.57, 7.34], [-7.79, -13.63, 8.72], [-7.79, -15.57, 9.97], [-5.84, -13.62, 9.97], [-5.84, -15.57, 11.22], [-7.79, -13.63, 12.56], [-1.95, 0.0, 14.74], [-7.79, -13.63, 16.07], [-3.89, 0.0, 17.32], [-5.84, -13.63, 17.32], [-1.95, 0.0, 18.58], [-7.79, -13.63, 19.91], [-1.95, 0.0, 22.09], [-7.78, -13.62, 23.41], [-7.79, -15.57, 24.67], [-5.84, -13.63, 24.66], [-5.84, -15.57, 25.92], [-7.74, -13.62, 27.27], [-9.73, -15.57, 7.34], [-3.9, -13.63, 8.72], [-3.89, -15.57, 9.97], [-9.73, -13.62, 9.97], [-9.73, -15.57, 11.22], [-3.89, -13.63, 12.56], [-5.84, 0.0, 14.74], [-3.89, -13.63, 16.07], [0.0, 0.0, 17.32], [-9.73, -13.63, 17.32], [-5.84, 0.0, 18.58], [-3.89, -13.63, 19.91], [-5.84, 0.0, 22.09], [-3.9, -13.62, 23.41], [-11.67, -15.57, 24.67], [-9.73, -13.63, 24.67], [-9.73, -15.57, 25.91], [-3.94, -13.62, 27.26], [-7.09, -4.98, 56.74], [-8.4, -7.2, 55.13], [-1.92, -4.98, 53.23], [-3.24, -7.2, 51.35], [-8.43, -7.2, 49.74], [-1.93, -4.98, 46.99], [-7.12, -4.98, 45.38], [-8.42, -7.2, 43.5], [-1.94, -4.98, 41.62], [-3.24, -7.2, 40.01], [-8.42, -7.2, 37.27], [-1.93, -4.98, 35.66], [-7.14, -4.96, 33.75], [-8.41, -7.22, 31.86], [-1.95, -4.91, 30.25], [-3.2, -7.2, 56.74], [-4.51, -9.42, 55.13], [-5.81, -7.2, 53.23], [-7.13, -9.43, 51.35], [-4.54, -9.43, 49.74], [-5.82, -7.2, 46.99], [-3.23, -7.2, 45.38], [-4.53, -9.43, 43.5], [-5.83, -7.2, 41.62], [-7.13, -9.43, 40.01], [-4.52, -9.43, 37.27], [-5.83, -7.2, 35.66], [-3.22, -7.21, 33.76], [-4.52, -9.42, 31.82], [-5.83, -7.25, 30.23], [-3.2, -11.65, 56.74], [-4.51, -13.87, 55.13], [-5.81, -11.65, 53.23], [-7.13, -13.87, 51.35], [-4.54, -13.88, 49.74], [-5.82, -11.65, 46.99], [-3.23, -11.65, 45.38], [-4.53, -13.88, 43.5], [-5.83, -11.65, 41.62], [-7.13, -13.88, 40.01], [-4.52, -13.88, 37.27], [-5.83, -11.65, 35.66], [-3.2, -11.65, 33.76], [-4.52, -13.88, 31.82], [-5.82, -11.65, 30.22], [-7.09, -9.43, 56.74], [-8.4, -11.65, 55.13], [-9.7, -9.43, 53.23], [-3.24, -11.65, 51.35], [-8.43, -11.65, 49.74], [-9.71, -9.43, 46.99], [-7.12, -9.42, 45.38], [-8.42, -11.65, 43.5], [-9.73, -9.43, 41.62], [-3.24, -11.65, 40.01], [-8.42, -11.65, 37.27], [-9.72, -9.42, 35.66], [-7.16, -9.42, 33.74], [-8.42, -11.65, 31.88], [-9.74, -9.4, 30.27], [-7.09, -0.53, 56.74], [-8.4, -2.75, 55.13], [-1.92, -0.53, 53.23], [-3.24, -2.75, 51.35], [-8.43, -2.75, 49.74], [-1.93, -0.53, 46.99], [-7.12, -0.53, 45.38], [-8.42, -2.75, 43.5], [-1.94, -0.53, 41.62], [-3.24, -2.75, 40.01], [-8.42, -2.75, 37.27], [-1.93, -0.53, 35.66], [-7.11, -0.52, 33.76], [-8.41, -2.77, 31.84], [-1.94, -0.48, 30.23], [-7.09, -13.88, 56.74], [-4.51, -0.53, 55.13], [-9.7, -13.88, 53.23], [-7.13, -0.53, 51.35], [-4.54, -0.53, 49.74], [-9.71, -13.88, 46.99], [-7.12, -13.87, 45.38], [-4.53, -0.53, 43.5], [-9.73, -13.87, 41.62], [-7.13, -0.53, 40.01], [-4.52, -0.53, 37.27], [-9.72, -13.87, 35.66], [-7.16, -13.88, 33.74], [-4.52, -0.51, 31.87], [-9.74, -13.9, 30.27], [-3.2, -2.75, 56.74], [-4.51, -4.97, 55.13], [-5.81, -2.75, 53.23], [-7.13, -4.98, 51.35], [-4.54, -4.98, 49.74], [-5.82, -2.75, 46.99], [-3.23, -2.75, 45.38], [-4.53, -4.98, 43.5], [-5.83, -2.75, 41.62], [-7.13, -4.98, 40.01], [-4.52, -4.98, 37.27], [-5.83, -2.75, 35.66], [-3.25, -2.77, 33.75], [-4.52, -4.96, 31.84], [-5.85, -2.82, 30.25]], "largest_force_eV_per_A": 0.062}, "notes_on_the_results": {"warnings": ["Over the whole zone, and with spin–orbit coupling, HSE06 leaves Sb₂Te₃ next to no gap, so it has no band edges to line up.", "The comparison with measurements had no search of the whole zone, and took every spin–orbit shift from r²SCAN, so it doesn't test how the edges of BiOCl are found here."], "why_null": "Values of hse06_gap_eV, bare_ionisation_energy_eV, bare_electron_affinity_eV, valence_offset_eV, conduction_offset_eV and alignment that aren't known to be sound are left out."}, "run_times": ["structure search with the learned potential PET-MAD and D3 (249 atoms): 577 s on 16 vCPUs (AMD EPYC).", "r²SCAN+rVV10 potentials and edges of a bulk crystal in our DFT code, 2 runs (5 to 6 atoms): 4 to 5 s each on 16 vCPUs (AMD EPYC).", "HSE06 band edges of a bulk crystal in our DFT code, 2 runs (5 to 6 atoms): 6 to 10 s each on 16 vCPUs (AMD EPYC).", "r²SCAN+rVV10 relaxation of a slab in our DFT code, 3 runs (105 to 249 atoms): 91 to 1,428 s each on 16 vCPUs (AMD EPYC, Intel Xeon).", "r²SCAN+rVV10 single point of a slab in our DFT code (249 atoms): 327 s on 60 vCPUs (AMD EPYC).", "r²SCAN+rVV10 single point of a slab in our DFT code, 2 runs (105 to 144 atoms): 225 to 278 s each on 16 vCPUs (Intel Xeon).", "HSE06 band edges of BiOCl, at listed points and over the zone, in our DFT code (6 atoms): 12 s on 16 vCPUs (AMD EPYC).", "HSE06 band edges of BiOCl over the zone, without and with spin–orbit coupling, each started from r²SCAN, in our DFT code (6 atoms): 32 s on 16 vCPUs (Intel Xeon).", "HSE06 band edges of Sb₂Te₃, at listed points and over the zone, in our DFT code (5 atoms): 10 s on 16 vCPUs (AMD EPYC).", "HSE06 band edges of Sb₂Te₃ over the zone, without and with spin–orbit coupling, each started from r²SCAN, in our DFT code (5 atoms): 398 s on 16 vCPUs (Intel Xeon)."]}